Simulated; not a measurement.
{"reaction": "Ga(C2H5)2(NH2) + NH3 → Ga(C2H5)(NH2)2 + C2H6", "what": "Protolysis in the gas: the NH2 of NH3 takes the place of C2H5 on Ga, and that leaves with its H.", "about": "One reaction of two uncharged molecules in the gas. The first is a precursor for atomic layer or chemical vapour deposition, a fragment of one or the product of its earlier exchanges, and the other a co-reactant, etchant, by-product or radical that it may meet. Such reactions run where doses overlap, and are only analogues of those on a surface. The reaction was listed by rule, so the same pair may react faster in another way, and its molecules may never have been made. Each is taken as a monomer, though some, such as BH3 and many of Al's, dimerise. Formulas show which atoms are joined, and no multiple bonds.", "method": {"program": "PySCF 2.15.1, in Gaussian basis sets with density fitting. Elements beyond Kr have scalar-relativistic core potentials, and lighter ones no relativity.", "search": "The learned potential OrbMol-v2 searched each molecule's shapes, conformers and spins. It sought the path from random guesses with the bonds half made, and by drawing the free molecules together, and followed each saddle down on both sides. Isomers of one complex are taken to interconvert freely.", "structures": "The lowest few forms of each molecule and the lowest path's saddles were relaxed in ωB97X-D3(BJ), in def2-TZVP with def2-SVP on C and H. So were that path's intermediates, and the reactants' complex and the deepest one where the potential binds them by over 34 kJ/mol, in one whole spin. That functional also gave the harmonic vibrations (by finite differences), the dipoles, the Mayer bond orders and the Hirshfeld charges, whose free atoms are spherical, spin-restricted Hartree–Fock ones.", "energies": "Single points on those structures in def2-TZVPD, with no counterpoise correction. ωB97M-V is the main method, and each molecule has the spin that is lowest in it. Open shells are unrestricted, and so is a singlet saddle, pair's complex or molecule with a partly filled d shell, where ωB97X-D3(BJ) finds that lower. Those states were tested for stability only in that functional, from which the others start. The d⁰ molecules of Cr, Ru and Os were tested too, unless a doubt says otherwise, but are taken as open shells only where all four functionals prefer that by 8 kJ/mol or more, since exact exchange favours it. Other singlet molecules are restricted and untested. r²SCAN has no exact exchange, and usually puts barriers too low. Spin–orbit coupling is left out, but for the levels of free O, OH and halogen atoms, which are from separate first-order PBE0 runs in our DFT code.", "CCSD(T)": "On restricted Hartree–Fock orbitals with a frozen core, in def2-TZVPP, plus MP2's change on going to def2-QZVPP. It isn't extrapolated to a complete basis. Transition metals' outer s and p shells, and the d shells of Ga to Br and In to I, are correlated in these valence bases with no counterpoise correction, which overbinds their saddles and complexes (by up to 26 kJ/mol, or 39%, in a few tests in MP2).", "thermal_terms": "Ideal gases at 1 bar, of rigid rotors with unscaled harmonic vibrations, each in one conformer. The entropy of modes under about 100 cm⁻¹ is damped by Grimme's formula. All the methods share these terms.", "rates": "Transition-state theory from the free reactants over each saddle, with Eckart's tunnelling. That is in series with their meeting, as hard spheres 5 Å across, and with the products' parting, by detailed balance with such a meeting (or for a single product, with its falling apart at kT/h). They're forward rates, in the limit of high pressure, with any complex in a steady state. An error of 10 kJ/mol changes one eightfold at 300 °C. The shared entropies' error can be tenfold too, and isn't in the spread."}, "known_errors": ["Against measurements on small molecules, ωB97M-V missed three of our five marks. Its reaction enthalpies are off by 7 kJ/mol on average (8%) in 27 cases with no transition metal, which passed, and by 20 (24%) in 14 with one, which missed. Its 16 rates of abstraction are off threefold on average, which passed. Its 12 other rates are off twentyfold, and their changes between like cases by 106%, which missed. The worst are its only two of transition metals: Ti(NMe2)4 with NH3 is ten million times too slow, for no known reason, and Fe(CO)4 with H2, which changes spin, 20,000 times too fast. Its 20 activation energies are off by 7 kJ/mol (42%), which missed. In that order CCSD(T), which lacks that Ti case, is off by 6%, 16%, elevenfold, eightfold and 21%. Four more cases have no calculated rate. Nearly all the rates are of silanes and germanes, and none is of Mo, W, Ru, Rh or Ir, nor of an exchange between centres, a silylation, an addition to an oxo or a transfer of O.", "In 47 random cases with a rate, most of them small, a separate search from other random starts gave one over ten times higher in 1 (2%), by 300,000 times, and over ten times lower in 2.", "DFT refines only the potential's lowest saddle for a stage, unless that fails. "], "molecules": {"Ga(C2H5)2(NH2)": {"spin": "singlet", "reacting_bonds": ["Ga–C 1.97 Å, order 1.02"], "charges_e": ["Ga +0.50"], "dipole_D": 0.04, "symmetry_number": 2}, "NH3": {"spin": "singlet", "reacting_bonds": ["H–N 1.01 Å, order 1.00"], "dipole_D": 1.7, "symmetry_number": 3}, "Ga(C2H5)(NH2)2": {"spin": "singlet", "reacting_bonds": ["Ga–N 1.82 Å, order 1.16"], "charges_e": ["Ga +0.52"], "dipole_D": 0.12, "symmetry_number": 1}, "C2H6": {"spin": "singlet", "reacting_bonds": ["H–C 1.10 Å, order 0.98"], "dipole_D": 0.0, "symmetry_number": 6}}, "reaction_enthalpy_at_298_K_kJ_mol": {"ωB97M-V": -54.8, "PW6B95-D3(BJ)": -56.2, "PBE0-D3(BJ)": -52.6, "r²SCAN-D4": -56.0, "CCSD(T)": -53.9, "range": "3.6 kJ/mol, 7% of their mean size", "signs": "agree"}, "of_which_zero_point_kJ_mol": 0.8, "reaction_entropy_at_298_K_J_mol_K": 22.1, "ωB97M-V_reaction_free_energy_at_1_bar_kJ_mol": {"100 °C": -63.3, "200 °C": -66.0, "300 °C": -68.7, "400 °C": -71.5}, "paths": [{"whole_spin": "singlet", "tries": 208, "path": "The lowest found. A lower one may exist.", "stages": [{"saddle_between": "the reactants' complex and the products' complex, by descents on the potential, whose saddle is like this one", "imaginary_mode_cm-1": "1588i", "enthalpy_over_the_free_reactants_at_298_K_kJ_mol": {"ωB97M-V": 89.9, "PW6B95-D3(BJ)": 90.9, "PBE0-D3(BJ)": 77.5, "r²SCAN-D4": 72.5, "CCSD(T)": 91.6, "range": "19.1 kJ/mol, 23% of their mean size", "signs": "agree"}, "of_which_zero_point_kJ_mol": -4.4, "entropy_at_298_K_J_mol_K": -143.3, "parting": ["Ga–C 2.26 Å, order 0.50", "H–N 1.31 Å, order 0.41"], "forming": ["Ga–N 2.00 Å, order 0.65", "H–C 1.44 Å, order 0.43"], "other_bonds_between_the_two": ["Ga–H 1.87 Å, order 0.15"], "charge_on_the_first_reactants_atoms_e": -0.01, "structure_Å": "Ga 0.00 0.00 0.00; C 1.19 1.28 0.90; H 0.66 2.25 0.99; H 2.06 1.47 0.26; C 1.64 0.80 2.29; H 2.30 1.52 2.79; H 2.19 -0.15 2.22; H 0.78 0.63 2.96; C -2.10 0.34 0.76; H -2.09 1.14 -0.01; H -3.00 -0.26 0.49; C -2.25 0.96 2.15; H -1.42 1.65 2.38; H -2.25 0.18 2.94; H -3.19 1.53 2.27; N 0.01 -0.35 -1.82; H 0.28 0.40 -2.44; H -0.78 -0.84 -2.22; N -0.33 -1.70 0.99; H -0.39 -2.57 0.47; H 0.14 -1.87 1.88; H -1.34 -0.86 0.97"}], "lowest_complexes_found": [{"what": "the reactants' complex", "enthalpy_over_the_free_reactants_at_298_K_kJ_mol": {"ωB97M-V": -58.1, "PW6B95-D3(BJ)": -52.3, "PBE0-D3(BJ)": -58.8, "r²SCAN-D4": -59.5, "range": "7.2 kJ/mol, 13% of their mean size", "signs": "agree"}, "entropy_at_298_K_J_mol_K": -127.9, "parting": ["Ga–C 1.99 Å, order 1.01", "H–N 1.01 Å, order 0.97"], "forming": ["Ga–N 2.19 Å, order 0.38", "H–C 3.14 Å, order 0.00"], "charge_on_the_first_reactants_atoms_e": -0.24}]}], "rates": {"°C": [100, 200, 300, 400], "log10_rate_constant_cm3_per_molecule_and_s": {"ωB97M-V": [-25.5, -23.1, -21.3, -20.0], "PW6B95-D3(BJ)": [-25.7, -23.2, -21.4, -20.1], "PBE0-D3(BJ)": [-23.8, -21.7, -20.2, -19.1], "r²SCAN-D4": [-23.1, -21.1, -19.7, -18.7], "CCSD(T)": [-25.7, -23.2, -21.5, -20.1], "range": [2.6, 2.1, 1.8, 1.4]}, "ωB97M-V_log10_chance_per_collision": [-16.3, -13.9, -12.2, -10.9], "ωB97M-V_limited_at_300_°C_by": "a saddle", "ωB97M-V_tunnelling_factor_at_the_highest_saddle": [8.7, 3.2, 2.1, 1.7]}, "run_times": ["search over shapes, conformers and spins, with the learned potential OrbMol-v2, 4 runs (4 to 18 atoms): 12 to 83 s each on 4 vCPUs (AMD EPYC).", "ωB97X-D3(BJ) relaxations and vibrations, and single points in four functionals, in PySCF, 2 runs (14 to 18 atoms): 301 to 727 s each on 8 vCPUs (AMD EPYC).", "ωB97X-D3(BJ) relaxations and vibrations, and single points in four functionals, in PySCF, 2 runs (4 to 8 atoms): 16 to 34 s each on 4 vCPUs (AMD EPYC).", "search for a reaction's path, with the learned potential OrbMol-v2, 2 runs (22 atoms): 579 to 748 s each on 16 vCPUs (AMD EPYC).", "ωB97X-D3(BJ) saddle search and vibrations, and single points in four functionals, in PySCF (22 atoms): 1,430 s on 8 vCPUs (AMD EPYC).", "ωB97X-D3(BJ) relaxation of a complex, its vibrations, and single points in four functionals, in PySCF (22 atoms): 1,138 s on 8 vCPUs (AMD EPYC).", "CCSD(T) in a triple-zeta basis, and MP2 in that and a quadruple-zeta one, in PySCF (22 atoms): 5,868 s on 32 vCPUs (AMD EPYC).", "CCSD(T) in a triple-zeta basis, and MP2 in that and a quadruple-zeta one, in PySCF, 2 runs (14 to 18 atoms): 1,400 to 2,901 s each on 16 vCPUs (AMD EPYC).", "CCSD(T) in a triple-zeta basis, and MP2 in that and a quadruple-zeta one, in PySCF, 2 runs (4 to 8 atoms): 8 to 32 s each on 4 vCPUs (AMD EPYC, Intel Xeon)."]}